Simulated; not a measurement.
{"material": "F-43m SiGe(110) on R-3m RbDyS₂(11-20)", "family": "junctions of semiconductors and insulators", "design": {"substrate": "RbDyS2", "film": "SiGe", "fit": 1}, "method": "One abrupt interface between two stoichiometric slabs in vacuum, at 0 K, with the film strained to the substrate. Indices are on the axes of each space group's standard setting. Each crystal was relaxed beforehand in r²SCAN+rVV10 in VASP. The learned potential PET-MAD ranked its faces and endings, and with D3 chose the arrangement, and but for magnetic metals and some other magnets set the film's thinning and inner displacements and each slab's far face, which DFT holds as they are. r²SCAN+rVV10 in our DFT code (PAW, 480 eV, dipole correction) relaxed up to 6 Å on each side of the interface, and the same atoms of each slab alone, for up to three pairs of endings. The values are those of the pair with the highest work of separation less the cost of its two cuts, which is the potential's less what the bare slabs gain in DFT. Band edges are those of the unstrained bulk crystals in HSE06, plus any spin–orbit shift from r²SCAN in VASP, lined up by the atoms' potentials in each slab's middle, and followed to the interface along any field there.", "check_against_measurements": {"summary": "The valence offsets were compared with published measurements on 103 pairs, whatever face was measured, and the conduction offsets on 40, many of them derived from measured gaps. They were 0.91 and 0.93 eV off (root mean square). Half of the valence offsets were within 0.38 eV, but 19 missed by over 1 eV, and the worst by 3.9 eV. Sorted afterwards, those with a face that is said to be made neutral by a partly filled plane, or with a warning of a field, did no better than predicting no change, and those with a gap of over 6 eV were about 1.2 eV off. The work and the dipole are unchecked. About a fifth of the library was added after this comparison: most of its magnets, ordered alloys and semimetals, every crystal of over 24 atoms, and those with Pr, Nd or a noble gas.", "properties": {"valence offset": {"bar": "missed, with a mean error in a change of 0.92 eV, against a bar of 0.35 and 1.76 for predicting no change", "least_change_taken_as_resolved": "0.95 eV"}, "conduction offset": {"bar": "missed, with a mean error in a change of 0.70 eV, against a bar of 0.35 and 1.42 for predicting no change", "least_change_taken_as_resolved": "0.95 eV"}}}, "known_limit": "Where our DFT code holds a lanthanide's 4f shell in the core, it uses pslibrary's PAW files with an added f projector. That projector was set by agreement with VASP, so a repeat in VASP isn't wholly independent. Our DFT code often warns that a k-mesh, which is shifted off Γ, lacks the crystal's symmetry. For 107 bulk crystals with that warning, the HSE06 gaps were within 0.1 eV of VASP's. Its effect on the slabs is untested.", "warnings": ["The 4f electrons of Dy are held in the core, as for a trivalent atom, by pslibrary's PAW files with an added f projector that was set by agreement with VASP.", "Nothing tests how far the two crystals would react in time, or whether this interface could be grown. Other faces, endings or oxygen contents can give very different values."], "caution": "Some of these results are doubtful; see the notes after them.", "substrate": {"formula": "RbDyS2", "space_group": "R-3m", "lattice_lengths_A": [4.041, 4.041, 22.827], "face": "(11-20)", "cells_in_the_ending": 1, "outer_planes_before_relaxing": "RbDyS₂, RbDyS₂ at 2.0 Å", "on_the_relaxed_bare_face": "each element's outermost atom lies at a depth of 0.0 Å for Rb, 0.3 Å for S and 0.7 Å for Dy", "hse06_gap_eV": 3.14, "r2scan_rvv10_gap_without_spin_orbit_coupling_eV": 2.6, "spin_orbit_coupling_included": true, "bare_ionisation_energy_eV": 5.22, "bare_electron_affinity_eV": 2.08}, "film": {"formula": "SiGe", "space_group": "F-43m", "lattice_lengths_A": [5.53, 5.53, 5.53], "face": "(110)", "cells_in_the_ending": 1, "outer_planes_before_relaxing": "SiGe, SiGe at 2.0 Å", "on_the_relaxed_bare_face": "each element's outermost atom lies at a depth of 0.0 Å for Ge and 0.8 Å for Si", "note": "The lattice lengths are the unstrained crystal's, and the bare levels the strained film's.", "hse06_gap_eV": 1.01, "r2scan_rvv10_gap_without_spin_orbit_coupling_eV": 0.72, "spin_orbit_coupling_included": true, "bare_ionisation_energy_eV": 5.13, "bare_electron_affinity_eV": 4.12}, "fit": "5 cells of SiGe(110) on 2 of RbDyS₂(11-20), with [1-1-2] along [1-100], in 106.5 Å² and 202 atoms; the film is strained by +3.3% and −4.7% in the plane and +0.4% along its normal", "values": {"valence_offset_eV": 2.24, "conduction_offset_eV": 0.11, "work_of_separation_J_per_m2": 0.97, "shortest_distance_across_A": 2.21, "interface_dipole_eV": 2.15, "alignment": "between types I and II, as the two conduction edges are nearly level"}, "standard_errors": {}, "definitions": {"valence_offset_eV": "The film's valence edge less the substrate's.", "conduction_offset_eV": "The film's conduction edge less the substrate's.", "work_of_separation_J_per_m2": "The energy to part the interface into two relaxed slabs, with the film still strained.", "shortest_distance_across_A": "The shortest distance between an atom of the substrate and one of the film.", "interface_dipole_eV": "How far joining raises the film's levels against the substrate's, from where a common vacuum level puts them."}, "search": ["the learned potential PET-MAD, with D3's dispersion, relaxed 32 placings, and has a work of separation of 1.01 J/m² for this one", "RbDyS₂ ends, before relaxing and in one cell of its face, in RbDyS₂, RbDyS₂ at 2.0 Å", "SiGe ends, before relaxing and in one cell of its face, in SiGe, SiGe at 2.0 Å", "the far face of SiGe, away from the interface, is capped with hydrogen, which the count of atoms includes", "the potential has no spin, and was given Y in place of Dy"], "other_endings": [], "bonding": "shortest distance across 2.21 Å (Si–S, the film's atom first); contacts within 1.17 times their covalent radii and 0.7 Å of both atoms' shortest: Si–S 1.9 per nm² at 2.21–2.24 Å, Ge–S 1.9 per nm² at 2.48–2.51 Å, Ge–Dy 1.9 per nm² at 2.73–2.95 Å, Si–Dy 1.9 per nm² at 2.91–3.00 Å, Si–Rb 1.9 per nm² at 3.20–3.26 Å, Ge–Rb 2.8 per nm² at 3.63–3.69 Å", "structure": {"cell_A": [[7.0, 0.0, 0.0], [-2.333, 15.218, 0.0], [0.0, 0.0, 56.0]], "symbols": "Rb Dy S S Rb Dy S S Rb Dy S S Rb Dy S S Rb Dy S S Rb Dy S S Rb Dy S S Rb Dy S S Rb Dy S S Rb Dy S S Rb Dy S S Rb Dy S S Rb Dy S S Rb Dy S S Rb Dy S S Rb Dy S S Rb Dy S S Rb Dy S S Ge Si Ge Si Ge Si Ge Si Ge Si Ge Si Ge Si Ge Si Ge Si Ge Si Ge Si Ge Si H H Ge Si Ge Si Ge Si Ge Si Ge Si Ge Si Ge Si Ge Si Ge Si Ge Si Ge Si Ge Si H H Ge Si Ge Si Ge Si Ge Si Ge Si Ge Si Ge Si Ge Si Ge Si Ge Si Ge Si Ge Si H H Ge Si Ge Si Ge Si Ge Si Ge Si Ge Si Ge Si Ge Si Ge Si Ge Si Ge Si Ge Si H H Ge Si Ge Si Ge Si Ge Si Ge Si Ge Si Ge Si Ge Si Ge Si Ge Si Ge Si Ge Si H H", "substrate_atoms": 72, "positions_from_the_learned_potential_A": [[0.0, 0.0, 7.26], [4.67, 3.81, 7.95], [2.51, 2.4, 7.54], [-0.17, 5.21, 7.54], [3.5, 0.0, 9.51], [1.17, 3.81, 9.46], [5.89, 2.25, 9.65], [3.45, 5.36, 9.64], [-2.33, 15.22, 11.66], [4.67, 3.81, 11.7], [2.34, 2.35, 11.62], [-0.01, 5.26, 11.62], [3.5, 0.0, 13.66], [1.17, 3.8, 13.66], [5.83, 2.33, 13.66], [3.5, 5.28, 13.66], [7.0, 0.0, 15.68], [4.67, 3.8, 15.68], [2.33, 2.33, 15.68], [-0.0, 5.28, 15.68], [3.5, 0.0, 17.7], [1.17, 3.8, 17.7], [5.83, 2.33, 17.7], [3.5, 5.28, 17.7], [6.98, 0.03, 19.62], [4.64, 3.82, 19.73], [2.3, 2.34, 19.76], [-0.04, 5.3, 19.84], [3.51, 0.06, 21.77], [1.09, 3.75, 21.8], [5.8, 2.27, 21.68], [3.41, 5.2, 21.86], [-2.08, 15.01, 23.56], [4.51, 3.52, 23.73], [2.11, 2.15, 23.89], [-0.16, 5.01, 24.03], [2.33, 7.61, 7.26], [0.0, 11.42, 7.95], [4.84, 10.01, 7.54], [2.16, 12.82, 7.54], [-1.17, 7.61, 9.51], [3.5, 11.42, 9.46], [1.22, 9.86, 9.65], [-1.22, 12.97, 9.64], [2.34, 7.61, 11.66], [0.0, 11.41, 11.7], [4.68, 9.96, 11.62], [2.33, 12.86, 11.62], [5.83, 7.61, 13.66], [3.5, 11.41, 13.66], [1.17, 9.94, 13.66], [-1.17, 12.88, 13.66], [2.33, 7.61, 15.68], [-0.0, 11.41, 15.68], [4.67, 9.94, 15.68], [2.33, 12.88, 15.68], [5.83, 7.61, 17.7], [3.5, 11.41, 17.7], [1.17, 9.94, 17.7], [-1.17, 12.88, 17.7], [2.34, 7.58, 19.78], [0.03, 11.39, 19.64], [4.7, 9.92, 19.78], [2.36, 12.91, 19.71], [5.65, 7.63, 22.19], [3.59, 11.52, 21.71], [1.28, 10.0, 21.72], [-1.11, 12.99, 21.48], [1.83, 7.87, 24.07], [0.17, 11.72, 23.46], [4.81, 10.46, 23.94], [2.54, 13.14, 23.65], [4.16, 1.97, 47.5], [4.22, 4.31, 47.51], [0.69, 1.96, 45.57], [5.37, 1.26, 45.57], [4.19, 1.96, 43.61], [1.87, 1.26, 43.61], [0.68, 1.96, 41.65], [5.37, 1.26, 41.65], [4.18, 1.96, 39.69], [1.87, 1.26, 39.69], [3.02, 14.13, 37.72], [5.37, 1.26, 37.72], [4.18, 1.96, 35.76], [1.87, 1.26, 35.76], [0.68, 1.96, 33.8], [5.37, 1.26, 33.8], [4.18, 1.96, 31.84], [1.87, 1.26, 31.83], [0.73, 1.94, 29.83], [5.4, 1.25, 29.86], [4.31, 1.93, 27.83], [1.96, 1.26, 27.84], [0.77, 2.11, 25.93], [5.36, 1.4, 25.68], [4.84, 1.38, 48.74], [3.55, 4.88, 48.71], [-0.5, 5.01, 47.5], [-0.44, 7.35, 47.51], [3.02, 5.0, 45.57], [0.71, 4.3, 45.57], [-0.48, 5.0, 43.61], [4.2, 4.3, 43.61], [3.02, 5.0, 41.65], [0.7, 4.3, 41.65], [-0.48, 5.0, 39.69], [4.2, 4.3, 39.69], [0.68, 1.96, 37.72], [0.7, 4.3, 37.72], [-0.48, 5.0, 35.76], [4.2, 4.3, 35.76], [3.02, 5.0, 33.8], [0.7, 4.3, 33.8], [-0.48, 5.0, 31.84], [4.2, 4.3, 31.83], [3.03, 4.97, 29.88], [0.71, 4.29, 29.87], [-0.5, 5.02, 27.94], [4.18, 4.32, 27.87], [3.08, 4.98, 25.83], [0.74, 4.46, 25.96], [0.18, 4.42, 48.74], [-1.12, 7.93, 48.71], [4.16, 11.1, 47.5], [4.22, 13.44, 47.51], [0.69, 11.09, 45.57], [5.37, 10.39, 45.57], [4.19, 11.09, 43.61], [1.87, 10.39, 43.61], [0.68, 11.09, 41.65], [5.37, 10.39, 41.65], [4.18, 11.09, 39.69], [1.87, 10.39, 39.69], [5.35, 8.05, 37.72], [5.37, 10.39, 37.72], [4.18, 11.09, 35.76], [1.87, 10.39, 35.76], [0.68, 11.09, 33.8], [5.37, 10.39, 33.8], [4.18, 11.09, 31.84], [1.87, 10.39, 31.83], [0.66, 11.12, 29.91], [5.35, 10.43, 29.84], [4.16, 11.1, 27.84], [1.88, 10.38, 28.0], [0.79, 10.94, 26.03], [-1.51, 10.2, 26.03], [4.84, 10.51, 48.74], [3.55, 14.01, 48.71], [1.83, 8.05, 47.5], [1.89, 10.4, 47.51], [5.35, 8.05, 45.57], [3.04, 7.35, 45.57], [1.85, 8.05, 43.61], [-0.46, 7.35, 43.61], [5.35, 8.05, 41.65], [3.04, 7.35, 41.65], [1.85, 8.05, 39.69], [-0.46, 7.35, 39.69], [3.02, 5.0, 37.72], [3.04, 7.35, 37.72], [1.85, 8.05, 35.76], [-0.46, 7.35, 35.76], [5.35, 8.05, 33.8], [3.04, 7.35, 33.8], [1.85, 8.05, 31.84], [-0.46, 7.35, 31.83], [5.37, 8.08, 29.89], [3.09, 7.32, 29.94], [1.88, 8.05, 28.04], [-0.43, 7.35, 27.96], [5.6, 7.85, 25.85], [3.55, 7.08, 26.67], [2.51, 7.47, 48.74], [1.22, 10.97, 48.71], [-0.5, 14.14, 47.5], [1.89, 1.26, 47.51], [3.02, 14.13, 45.57], [0.71, 13.43, 45.57], [-0.48, 14.13, 43.61], [4.2, 13.43, 43.61], [3.02, 14.13, 41.65], [0.7, 13.43, 41.65], [-0.48, 14.13, 39.69], [4.2, 13.43, 39.69], [0.68, 11.09, 37.72], [0.7, 13.43, 37.72], [-0.48, 14.13, 35.76], [4.2, 13.43, 35.76], [3.02, 14.13, 33.8], [0.7, 13.43, 33.8], [-0.48, 14.13, 31.84], [4.2, 13.43, 31.83], [2.98, 14.11, 29.83], [0.63, 13.46, 29.84], [-0.63, 14.13, 27.89], [4.05, 13.45, 27.76], [2.56, 14.19, 25.88], [0.32, 13.37, 25.87], [0.18, 13.55, 48.74], [1.22, 1.84, 48.71]], "relaxed_positions_A": [[0.0, 0.0, 7.26], [4.67, 3.81, 7.95], [2.51, 2.4, 7.54], [-0.17, 5.21, 7.54], [3.5, 0.0, 9.51], [1.17, 3.81, 9.46], [5.89, 2.25, 9.65], [3.45, 5.36, 9.64], [-2.33, 15.22, 11.66], [4.67, 3.81, 11.7], [2.34, 2.35, 11.62], [-0.01, 5.26, 11.62], [3.5, 0.0, 13.66], [1.17, 3.8, 13.66], [5.83, 2.33, 13.66], [3.5, 5.28, 13.66], [7.0, 0.0, 15.68], [4.67, 3.8, 15.68], [2.33, 2.33, 15.68], [0.0, 5.28, 15.68], [3.5, 0.0, 17.7], [1.17, 3.8, 17.7], [5.83, 2.33, 17.7], [3.5, 5.28, 17.7], [6.97, 0.03, 19.63], [4.64, 3.82, 19.73], [2.3, 2.34, 19.75], [-0.04, 5.29, 19.81], [3.51, 0.05, 21.78], [1.1, 3.75, 21.79], [5.8, 2.28, 21.68], [3.42, 5.2, 21.83], [-2.06, 15.02, 23.56], [4.51, 3.53, 23.7], [2.12, 2.19, 23.88], [-0.15, 5.0, 24.02], [2.33, 7.61, 7.26], [0.0, 11.42, 7.95], [4.84, 10.01, 7.54], [2.16, 12.82, 7.54], [-1.17, 7.61, 9.51], [3.5, 11.42, 9.46], [1.22, 9.86, 9.65], [-1.22, 12.97, 9.64], [2.34, 7.61, 11.66], [0.0, 11.41, 11.7], [4.68, 9.96, 11.62], [2.33, 12.86, 11.62], [5.83, 7.61, 13.66], [3.5, 11.41, 13.66], [1.17, 9.94, 13.66], [-1.17, 12.88, 13.66], [2.33, 7.61, 15.68], [0.0, 11.41, 15.68], [4.67, 9.94, 15.68], [2.33, 12.88, 15.68], [5.83, 7.61, 17.7], [3.5, 11.41, 17.7], [1.17, 9.94, 17.7], [-1.17, 12.88, 17.7], [2.33, 7.6, 19.8], [0.03, 11.39, 19.65], [4.7, 9.92, 19.76], [2.36, 12.91, 19.69], [5.69, 7.63, 22.17], [3.58, 11.52, 21.71], [1.27, 10.02, 21.71], [-1.12, 12.98, 21.47], [1.84, 7.93, 24.1], [0.14, 11.72, 23.47], [4.81, 10.39, 23.9], [2.55, 13.12, 23.63], [4.17, 1.97, 47.47], [4.23, 4.32, 47.49], [0.69, 1.97, 45.55], [5.38, 1.27, 45.55], [4.19, 1.97, 43.59], [1.87, 1.27, 43.59], [0.69, 1.96, 41.63], [5.37, 1.27, 41.63], [4.19, 1.96, 39.66], [1.87, 1.27, 39.66], [3.02, 14.14, 37.7], [5.37, 1.27, 37.7], [4.19, 1.96, 35.74], [1.87, 1.27, 35.74], [0.69, 1.96, 33.78], [5.37, 1.27, 33.78], [4.19, 1.96, 31.81], [1.87, 1.27, 31.81], [0.73, 1.94, 29.81], [5.4, 1.26, 29.84], [4.31, 1.92, 27.81], [1.97, 1.24, 27.83], [0.75, 2.1, 25.94], [5.34, 1.4, 25.64], [4.85, 1.39, 48.72], [3.55, 4.89, 48.69], [-0.5, 5.02, 47.47], [-0.44, 7.36, 47.49], [3.02, 5.01, 45.55], [0.71, 4.31, 45.55], [-0.48, 5.01, 43.59], [4.21, 4.31, 43.59], [3.02, 5.01, 41.63], [0.71, 4.31, 41.63], [-0.48, 5.01, 39.66], [4.21, 4.31, 39.66], [0.69, 1.96, 37.7], [0.71, 4.31, 37.7], [-0.48, 5.01, 35.74], [4.21, 4.31, 35.74], [3.02, 5.01, 33.78], [0.71, 4.31, 33.78], [-0.48, 5.01, 31.81], [4.21, 4.31, 31.81], [3.03, 4.97, 29.86], [0.71, 4.28, 29.85], [-0.5, 5.01, 27.93], [4.19, 4.3, 27.88], [3.08, 4.99, 25.83], [0.73, 4.44, 25.97], [0.18, 4.43, 48.72], [-1.11, 7.93, 48.69], [4.17, 11.1, 47.47], [4.23, 13.45, 47.49], [0.69, 11.1, 45.55], [5.38, 10.4, 45.55], [4.19, 11.1, 43.59], [1.87, 10.4, 43.59], [0.69, 11.1, 41.63], [5.37, 10.4, 41.63], [4.19, 11.1, 39.66], [1.87, 10.4, 39.66], [5.35, 8.05, 37.7], [5.37, 10.4, 37.7], [4.19, 11.1, 35.74], [1.87, 10.4, 35.74], [0.69, 11.1, 33.78], [5.37, 10.4, 33.78], [4.19, 11.1, 31.81], [1.87, 10.4, 31.81], [0.66, 11.12, 29.9], [5.34, 10.44, 29.81], [4.13, 11.12, 27.82], [1.85, 10.41, 28.0], [0.77, 10.94, 26.01], [-1.54, 10.22, 26.04], [4.85, 10.52, 48.72], [3.55, 14.02, 48.69], [1.83, 8.06, 47.47], [1.89, 10.4, 47.49], [5.36, 8.05, 45.55], [3.04, 7.35, 45.55], [1.86, 8.05, 43.59], [-0.46, 7.35, 43.59], [5.35, 8.05, 41.63], [3.04, 7.35, 41.63], [1.86, 8.05, 39.66], [-0.46, 7.35, 39.66], [3.02, 5.01, 37.7], [3.04, 7.35, 37.7], [1.86, 8.05, 35.74], [-0.46, 7.35, 35.74], [5.35, 8.05, 33.78], [3.04, 7.35, 33.78], [1.86, 8.05, 31.81], [-0.46, 7.35, 31.81], [5.39, 8.09, 29.87], [3.09, 7.32, 29.9], [1.86, 8.07, 28.0], [-0.43, 7.33, 27.96], [5.59, 7.86, 25.85], [3.54, 7.09, 26.68], [2.51, 7.47, 48.72], [1.22, 10.98, 48.69], [-0.5, 14.15, 47.47], [1.89, 1.27, 47.49], [3.02, 14.14, 45.55], [0.71, 13.44, 45.55], [-0.48, 14.14, 43.59], [4.21, 13.44, 43.59], [3.02, 14.14, 41.63], [0.71, 13.44, 41.63], [-0.48, 14.14, 39.66], [4.21, 13.44, 39.66], [0.69, 11.1, 37.7], [0.71, 13.44, 37.7], [-0.48, 14.14, 35.74], [4.21, 13.44, 35.74], [3.02, 14.14, 33.78], [0.71, 13.44, 33.78], [-0.48, 14.14, 31.81], [4.21, 13.44, 31.81], [2.97, 14.13, 29.81], [0.63, 13.46, 29.83], [-0.61, 14.11, 27.88], [4.06, 13.47, 27.76], [2.57, 14.21, 25.89], [0.32, 13.37, 25.85], [0.18, 13.56, 48.72], [1.22, 1.85, 48.69]], "largest_force_eV_per_A": 0.032}, "notes_on_the_results": {"warnings": ["Alone, the slab of SiGe has states deep in its gap, as a face that isn't fully reconstructed does. Its bare levels, the dipole and the work may therefore be far from a real surface's, and so may the line-up where the crystals hardly bond."]}, "run_times": ["structure search with the learned potential PET-MAD and D3 (202 atoms): 446 s on 16 vCPUs (AMD EPYC).", "r²SCAN+rVV10 potentials and edges of a bulk crystal in our DFT code, 2 runs (2 to 4 atoms): 3 to 4 s each on 16 vCPUs (AMD EPYC).", "HSE06 band edges of a bulk crystal in our DFT code (4 atoms): 16 s on 16 vCPUs (AMD EPYC).", "HSE06 band edges of a bulk crystal in our DFT code (2 atoms): 4 s on 16 vCPUs (AMD EPYC).", "r²SCAN+rVV10 relaxation of a slab in our DFT code, 3 runs (72 to 202 atoms): 80 to 1,057 s each on 16 vCPUs (Intel Xeon).", "r²SCAN+rVV10 single point of a slab in our DFT code, 3 runs (72 to 202 atoms): 88 to 439 s each on 16 vCPUs (AMD EPYC, Intel Xeon)."]}